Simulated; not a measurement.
{"material": "I-42m Cu₂ZnGeSe₄(001) on Fm-3m SrO(100)", "family": "junctions of semiconductors and insulators", "design": {"substrate": "SrO", "film": "Cu2ZnGeSe4", "fit": 1}, "method": "One abrupt interface between two stoichiometric slabs in vacuum, at 0 K, with the film strained to the substrate. Indices are on the axes of each space group's standard setting. Each crystal was relaxed beforehand in r²SCAN+rVV10 in VASP. The learned potential PET-MAD ranked its faces and endings, and with D3 chose the arrangement, and but for magnetic metals and some other magnets set the film's thinning and inner displacements and each slab's far face, which DFT holds as they are. r²SCAN+rVV10 in our DFT code (PAW, 480 eV, dipole correction) relaxed up to 6 Å on each side of the interface, and the same atoms of each slab alone, for up to three pairs of endings. The values are those of the pair with the highest work of separation less the cost of its two cuts, which is the potential's less what the bare slabs gain in DFT. Band edges are those of the unstrained bulk crystals in HSE06, plus any spin–orbit shift from r²SCAN in VASP, lined up by the atoms' potentials in each slab's middle, and followed to the interface along any field there.", "check_against_measurements": {"summary": "The valence offsets were compared with published measurements on 103 pairs, whatever face was measured, and the conduction offsets on 40, many of them derived from measured gaps. They were 0.91 and 0.93 eV off (root mean square). Half of the valence offsets were within 0.38 eV, but 19 missed by over 1 eV, and the worst by 3.9 eV. Sorted afterwards, those with a face that is said to be made neutral by a partly filled plane, or with a warning of a field, did no better than predicting no change, and those with a gap of over 6 eV were about 1.2 eV off. The work and the dipole are unchecked. About a fifth of the library was added after this comparison: most of its magnets, ordered alloys and semimetals, every crystal of over 24 atoms, and those with Pr, Nd or a noble gas.", "properties": {"valence offset": {"bar": "missed, with a mean error in a change of 0.92 eV, against a bar of 0.35 and 1.76 for predicting no change", "least_change_taken_as_resolved": "0.95 eV"}, "conduction offset": {"bar": "missed, with a mean error in a change of 0.70 eV, against a bar of 0.35 and 1.42 for predicting no change", "least_change_taken_as_resolved": "0.95 eV"}}}, "warnings": ["Nothing tests how far the two crystals would react in time, or whether this interface could be grown. Other faces, endings or oxygen contents can give very different values."], "caution": "Some of these results are doubtful; see the notes after them.", "substrate": {"formula": "SrO", "space_group": "Fm-3m", "lattice_lengths_A": [5.149, 5.149, 5.149], "face": "(100)", "cells_in_the_ending": 1, "outer_planes_before_relaxing": "SrO, SrO at 2.6 Å", "on_the_relaxed_bare_face": "each element's outermost atom lies at a depth of 0.0 Å for Sr and 0.1 Å for O", "hse06_gap_eV": 4.77, "r2scan_rvv10_gap_without_spin_orbit_coupling_eV": 3.75, "spin_orbit_coupling_included": true, "bare_ionisation_energy_eV": 4.81, "bare_electron_affinity_eV": 0.04}, "film": {"formula": "Cu2ZnGeSe4", "space_group": "I-42m", "lattice_lengths_A": [5.562, 5.562, 11.136], "face": "(001)", "cells_in_the_ending": 1, "outer_planes_before_relaxing": "Cu, Se₂ at 1.3 Å, ZnGe at 2.8 Å (the cut goes through a plane of Cu₂, and leaves it partly filled, with Cu)", "on_the_relaxed_bare_face": "each element's outermost atom lies at a depth of 0.0 Å for Cu, 0.1 Å for Se, 1.5 Å for Zn and 1.6 Å for Ge", "note": "The lattice lengths are the unstrained crystal's, and the bare levels the strained film's.", "hse06_gap_eV": 0.8, "r2scan_rvv10_gap_without_spin_orbit_coupling_eV": 0.11, "spin_orbit_coupling_included": true, "bare_ionisation_energy_eV": 5.27, "bare_electron_affinity_eV": 4.48}, "fit": "2 cells of Cu₂ZnGeSe₄(001) on 5 of SrO(100), with [110] along [01-3], in 66.3 Å² and 134 atoms; the film is strained by +3.5% and +3.5% in the plane and −4.5% along its normal", "values": {"valence_offset_eV": 0.79, "conduction_offset_eV": -3.19, "work_of_separation_J_per_m2": 0.64, "shortest_distance_across_A": 1.9, "interface_dipole_eV": 1.26, "alignment": "straddling (type I), with the lower conduction edge in Cu₂ZnGeSe₄ and the higher valence edge in Cu₂ZnGeSe₄"}, "standard_errors": {}, "definitions": {"valence_offset_eV": "The film's valence edge less the substrate's.", "conduction_offset_eV": "The film's conduction edge less the substrate's.", "work_of_separation_J_per_m2": "The energy to part the interface into two relaxed slabs, with the film still strained.", "shortest_distance_across_A": "The shortest distance between an atom of the substrate and one of the film.", "interface_dipole_eV": "How far joining raises the film's levels against the substrate's, from where a common vacuum level puts them."}, "search": ["the learned potential PET-MAD, with D3's dispersion, relaxed 32 placings, and has a work of separation of 0.73 J/m² for this one", "SrO ends, before relaxing and in one cell of its face, in SrO, SrO at 2.6 Å", "Cu₂ZnGeSe₄ ends, before relaxing and in one cell of its face, in Cu, Se₂ at 1.3 Å, ZnGe at 2.8 Å (the cut goes through a plane of Cu₂, and leaves it partly filled, with Cu)"], "other_endings": [], "bonding": "shortest distance across 1.90 Å (Cu–O, the film's atom first); contacts within 1.17 times their covalent radii and 0.7 Å of both atoms' shortest: Cu–O 1.5 per nm² at 1.90 Å, Cu–Sr 1.5 per nm² at 3.22 Å, Se–Sr 6.0 per nm² at 3.28–3.51 Å", "structure": {"cell_A": [[3.641, 7.282, 0.0], [-7.282, 3.641, 0.0], [0.0, 0.0, 51.2]], "symbols": "Sr O Sr O Sr O Sr O Sr O Sr O Sr O Sr O Sr O Sr O Sr O Sr O Sr O Sr O Sr O Sr O Sr O Sr O Sr O Sr O Sr O Sr O Sr O Sr O Sr O Sr O Sr O Sr O Sr O Sr O Sr O Sr O Sr O Sr O Sr O Cu Se Se Zn Ge Se Se Cu Cu Se Se Zn Ge Se Se Cu Cu Se Se Zn Ge Se Se Cu Cu Se Se Zn Ge Se Se Cu Cu Se Se Zn Ge Se Se Cu Cu Se Se Zn Ge Se Se Cu Cu Se Se Zn Ge Se Se Cu Cu Se Se Zn Ge Se Se Cu", "substrate_atoms": 70, "positions_from_the_learned_potential_A": [[-3.64, 3.64, 6.88], [-1.82, 5.46, 6.95], [-1.82, 5.46, 9.43], [-3.64, 3.64, 9.43], [-3.64, 3.64, 12.01], [-1.82, 5.46, 12.01], [-1.82, 5.46, 14.58], [-3.64, 3.64, 14.58], [-3.64, 3.64, 17.16], [-1.82, 5.46, 17.16], [-1.82, 5.46, 19.78], [-3.62, 3.65, 19.72], [-3.69, 3.58, 22.31], [-1.81, 5.46, 22.32], [-3.64, 7.28, 6.88], [-1.82, 9.1, 6.95], [-1.82, 9.1, 9.43], [-3.64, 7.28, 9.43], [-3.64, 7.28, 12.01], [-1.82, 9.1, 12.01], [-1.82, 9.1, 14.58], [-3.64, 7.28, 14.58], [-3.64, 7.28, 17.16], [-1.82, 9.1, 17.16], [-1.83, 9.1, 19.73], [-3.63, 7.27, 19.74], [-3.68, 7.36, 22.35], [-1.84, 9.11, 22.15], [3.64, 7.28, 6.88], [-5.46, 5.46, 6.95], [-5.46, 5.46, 9.43], [-0.0, 0.0, 9.43], [0.0, 0.0, 12.01], [-5.46, 5.46, 12.01], [-5.46, 5.46, 14.58], [0.0, 0.0, 14.58], [0.0, 0.0, 17.16], [-5.46, 5.46, 17.16], [-5.45, 5.46, 19.74], [-7.28, 3.64, 19.71], [-3.64, 10.92, 22.34], [-5.41, 5.46, 22.17], [-0.0, 3.64, 6.88], [1.82, 5.46, 6.95], [1.82, 5.46, 9.43], [-0.0, 3.64, 9.43], [-0.0, 3.64, 12.01], [1.82, 5.46, 12.01], [1.82, 5.46, 14.58], [-0.0, 3.64, 14.58], [-0.0, 3.64, 17.16], [1.82, 5.46, 17.16], [1.81, 5.46, 19.74], [-0.0, 3.65, 19.74], [0.04, 3.56, 22.35], [1.78, 5.47, 22.17], [-0.0, 7.28, 6.88], [-1.82, 1.82, 6.95], [-1.82, 1.82, 9.43], [-0.0, 7.28, 9.43], [-0.0, 7.28, 12.01], [-1.82, 1.82, 12.01], [-1.82, 1.82, 14.58], [-0.0, 7.28, 14.58], [-0.0, 7.28, 17.16], [-1.82, 1.82, 17.16], [-1.81, 1.82, 19.72], [-0.01, 7.27, 19.72], [0.05, 7.35, 22.32], [-1.79, 1.81, 22.15], [1.79, 3.63, 44.32], [-0.15, 4.71, 44.19], [1.93, 8.03, 44.19], [-0.93, 2.72, 42.82], [-4.57, 4.54, 42.77], [-6.35, 5.44, 41.37], [-2.8, 3.65, 41.37], [3.62, 7.28, 40.1], [1.8, 3.63, 40.1], [-1.82, 0.95, 38.83], [-0.04, 4.5, 38.83], [-4.57, 4.54, 37.44], [-0.93, 2.72, 37.44], [-2.71, 3.61, 36.05], [0.85, 1.83, 36.05], [1.8, 3.64, 34.78], [3.62, 7.28, 34.78], [-0.0, 4.59, 33.51], [1.78, 8.14, 33.52], [-0.93, 2.72, 32.13], [-4.57, 4.54, 32.12], [-6.35, 5.43, 30.73], [-2.79, 3.65, 30.73], [3.62, 7.28, 29.45], [1.8, 3.63, 29.47], [-1.81, 0.94, 28.15], [-0.04, 4.52, 28.22], [-4.57, 4.59, 26.77], [-0.97, 2.79, 26.81], [-2.75, 3.6, 25.41], [0.84, 2.05, 25.36], [-1.84, 5.45, 24.24], [-0.03, 9.09, 44.32], [-5.61, 2.89, 44.19], [-3.53, 6.2, 44.19], [-2.75, 8.18, 42.82], [0.89, 6.36, 42.77], [-0.88, 7.26, 41.37], [2.66, 5.47, 41.37], [-1.84, 5.46, 40.1], [-0.02, 9.1, 40.1], [-3.64, 6.41, 38.83], [-1.86, 9.96, 38.83], [0.89, 6.36, 37.44], [-2.75, 8.18, 37.44], [-4.53, 9.08, 36.05], [-0.97, 7.3, 36.05], [-0.02, 9.1, 34.78], [-1.84, 5.46, 34.78], [-5.46, 2.77, 33.51], [-3.68, 6.32, 33.52], [-2.75, 8.18, 32.13], [0.89, 6.36, 32.12], [-0.88, 7.26, 30.73], [2.67, 5.48, 30.73], [-1.84, 5.45, 29.49], [-0.02, 9.09, 29.44], [-3.64, 6.39, 28.22], [-1.87, 9.97, 28.15], [0.88, 6.32, 26.76], [-2.71, 8.11, 26.81], [-4.52, 8.86, 25.36], [-0.93, 7.31, 25.41], [3.59, 7.28, 25.61]], "relaxed_positions_A": [[-3.64, 3.64, 6.88], [-1.82, 5.46, 6.95], [-1.82, 5.46, 9.43], [-3.64, 3.64, 9.43], [-3.64, 3.64, 12.01], [-1.82, 5.46, 12.01], [-1.82, 5.46, 14.58], [-3.64, 3.64, 14.58], [-3.64, 3.64, 17.16], [-1.82, 5.46, 17.16], [-1.82, 5.46, 19.76], [-3.63, 3.65, 19.74], [-3.69, 3.58, 22.29], [-1.82, 5.46, 22.35], [-3.64, 7.28, 6.88], [-1.82, 9.1, 6.95], [-1.82, 9.1, 9.43], [-3.64, 7.28, 9.43], [-3.64, 7.28, 12.01], [-1.82, 9.1, 12.01], [-1.82, 9.1, 14.58], [-3.64, 7.28, 14.58], [-3.64, 7.28, 17.16], [-1.82, 9.1, 17.16], [-1.83, 9.1, 19.71], [-3.63, 7.27, 19.76], [-3.68, 7.36, 22.31], [-1.84, 9.11, 22.14], [3.64, 7.28, 6.88], [-5.46, 5.46, 6.95], [-5.46, 5.46, 9.43], [-0.0, 0.0, 9.43], [0.0, 0.0, 12.01], [-5.46, 5.46, 12.01], [-5.46, 5.46, 14.58], [0.0, 0.0, 14.58], [0.0, 0.0, 17.16], [-5.46, 5.46, 17.16], [-5.45, 5.46, 19.72], [-7.28, 3.64, 19.73], [-3.64, 10.92, 22.27], [-5.42, 5.45, 22.17], [-0.0, 3.64, 6.88], [1.82, 5.46, 6.95], [1.82, 5.46, 9.43], [-0.0, 3.64, 9.43], [0.0, 3.64, 12.01], [1.82, 5.46, 12.01], [1.82, 5.46, 14.58], [0.0, 3.64, 14.58], [0.0, 3.64, 17.16], [1.82, 5.46, 17.16], [1.81, 5.46, 19.72], [-0.01, 3.65, 19.76], [0.04, 3.56, 22.31], [1.78, 5.47, 22.17], [-0.0, 7.28, 6.88], [-1.82, 1.82, 6.95], [-1.82, 1.82, 9.43], [-0.0, 7.28, 9.43], [0.0, 7.28, 12.01], [-1.82, 1.82, 12.01], [-1.82, 1.82, 14.58], [0.0, 7.28, 14.58], [0.0, 7.28, 17.16], [-1.82, 1.82, 17.16], [-1.81, 1.82, 19.71], [-0.02, 7.27, 19.74], [0.05, 7.34, 22.29], [-1.8, 1.81, 22.14], [1.8, 3.63, 44.36], [-0.15, 4.71, 44.22], [1.93, 8.03, 44.22], [-0.93, 2.73, 42.85], [-4.57, 4.55, 42.8], [-6.34, 5.44, 41.4], [-2.79, 3.65, 41.4], [3.62, 7.28, 40.13], [1.8, 3.64, 40.13], [-1.82, 0.95, 38.86], [-0.04, 4.5, 38.86], [-4.57, 4.54, 37.47], [-0.93, 2.72, 37.47], [-2.7, 3.62, 36.08], [0.85, 1.84, 36.08], [1.8, 3.64, 34.81], [3.62, 7.28, 34.81], [0.0, 4.59, 33.54], [1.78, 8.14, 33.55], [-0.93, 2.72, 32.16], [-4.57, 4.54, 32.15], [-6.34, 5.44, 30.76], [-2.79, 3.66, 30.76], [3.62, 7.28, 29.48], [1.8, 3.64, 29.5], [-1.81, 0.95, 28.2], [-0.03, 4.53, 28.26], [-4.55, 4.58, 26.79], [-0.95, 2.79, 26.83], [-2.73, 3.61, 25.43], [0.86, 2.05, 25.37], [-1.83, 5.46, 24.25], [-0.02, 9.09, 44.36], [-5.61, 2.89, 44.22], [-3.53, 6.21, 44.22], [-2.75, 8.19, 42.85], [0.89, 6.37, 42.8], [-0.88, 7.26, 41.4], [2.67, 5.47, 41.4], [-1.84, 5.46, 40.13], [-0.02, 9.1, 40.13], [-3.64, 6.41, 38.86], [-1.86, 9.96, 38.86], [0.89, 6.36, 37.47], [-2.75, 8.18, 37.47], [-4.52, 9.08, 36.08], [-0.97, 7.3, 36.08], [-0.02, 9.1, 34.81], [-1.84, 5.46, 34.81], [-5.46, 2.77, 33.54], [-3.68, 6.32, 33.55], [-2.75, 8.18, 32.16], [0.89, 6.36, 32.15], [-0.88, 7.26, 30.76], [2.67, 5.48, 30.76], [-1.84, 5.46, 29.51], [-0.02, 9.1, 29.48], [-3.64, 6.38, 28.26], [-1.86, 9.96, 28.2], [0.88, 6.33, 26.79], [-2.72, 8.12, 26.84], [-4.54, 8.86, 25.37], [-0.94, 7.31, 25.43], [3.62, 7.28, 25.49]], "largest_force_eV_per_A": 0.065}, "notes_on_the_results": {"known_limit": "Our DFT code often warns that a k-mesh, which is shifted off Γ, lacks the crystal's symmetry. For 107 bulk crystals with that warning, the HSE06 gaps were within 0.1 eV of VASP's. Its effect on the slabs is untested. ", "warnings": ["Cu₂ZnGeSe₄'s bare levels, and so the dipole, are those of its partly filled plane, and may be far from a real surface's. So may the line-up, where the crystals hardly bond.", "The joined cell has rearranged, moving an atom of Cu in Cu₂ZnGeSe₄ by 1.3 Å, and another search could end elsewhere."]}, "run_times": ["structure search with the learned potential PET-MAD and D3 (134 atoms): 165 s on 16 vCPUs (AMD EPYC).", "r²SCAN+rVV10 potentials and edges of a bulk crystal in our DFT code, 2 runs (2 to 8 atoms): 6 to 9 s each on 16 vCPUs (Intel Xeon).", "HSE06 band edges of a bulk crystal in our DFT code, 2 runs (2 to 8 atoms): 6 to 12 s each on 16 vCPUs (AMD EPYC, Intel Xeon).", "r²SCAN+rVV10 relaxation of a slab in our DFT code, 3 runs (64 to 134 atoms): 30 to 404 s each on 16 vCPUs (AMD EPYC, Intel Xeon).", "r²SCAN+rVV10 single point of a slab in our DFT code, 3 runs (64 to 134 atoms): 36 to 822 s each on 16 vCPUs (AMD EPYC, Intel Xeon)."]}